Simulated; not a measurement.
{"property": "nucleation of a metal on a surface: a small cluster, flat against heaped", "metal": "Ru", "atoms": 6, "substrate": "bare wurtzite ZnO(10-10)", "series": ["Ru clusters on bare wurtzite ZnO(10-10), by the number of atoms", "Clusters of 6 atoms on bare wurtzite ZnO(10-10), by the metal", "Clusters of 6 Ru atoms, by the substrate"], "slab": "The slab was cut from the bulk crystal, with 4 bilayers, of which the lowest 2 are held. Its back is bare and relaxed. Its cell has 128 atoms.", "method": "Plane-wave PAW DFT, with a dipole correction, a 2×2 k-mesh shifted off Γ and 0.03 eV of Gaussian smearing, from which the energies are extrapolated to none. r²SCAN+rVV10 (cutoff 570 eV) chose the structures. PBEsol (510 eV) and rev-vdW-DF2 (510 eV) relaxed those again wherever they give a value, with no wider search. All are on r²SCAN+rVV10's lattice. HSE06+D3(BJ) (510 eV) gives single points on r²SCAN+rVV10's structures. In the DFT code each final energy had a search for lower electronic states with collinear spins, which doesn't try every magnetic order. There is no spin–orbit, zero-point or thermal term, and no vibrations were calculated. The free atom is in each method's lowest state, which needn't be the real atom's.", "search": "The learned potentials PET-MAD-S v1.6.0 and PET-OMat-S v1.0.0 (with D3) and a third one relaxed 510 random, grown and altered starts, and any that split or came within 4.3 Å of its periodic image was dropped. r²SCAN+rVV10 at 450 eV on a 1×1 k-mesh shifted off Γ began to relax 24 of their low structures, and went on with 4, of which 3 had the full settings. A potential also chose some of the relaxations' steps, but every structure here ends on DFT's own forces (at most 0.06 eV/Å, or 0.08 in the other relaxed methods). In PBEsol the lone adatom is a lower one, at another site or spin than the one that is printed, from a separate search for its diffusion in the same cell. The clusters had no such search, so that is left out of the agreement on the binding's sign.", "definitions": "A cluster is heaped if an atom sits on top of others, or stands over 1.2 Å above one and clearly further from the slab, so an upright one counts. Any other is called flat, and can be tilted, puckered or even three-dimensional. Either may be a saddle. One under which a bond of the slab has parted counts apart, as reacted. Reactions, alloying and defects weren't searched for. But for their difference, the energies are of the lower of flat and heaped, and a positive binding is a gain.", "known_errors": "This method missed our own marks against measurements. In r²SCAN+rVV10, dimers' binding on metals had a median error of 47% (0.09 eV; always guessing the measured median gives 34%), too strong in 6 of 14, with the right sign in 10 of 11 changes over 0.1 eV. Lone atoms' binding, nearly all on metals, had a median error of 26% (0.53 eV; always guessing the measured median gives 15%), too strong in 21 of 26, with the right sign in 48 of 62 changes over 0.1 eV. Whether the flat cluster of six is the lower gave the observed wetting in 50 of 59 pairs, and wrongly said 'wets' in 9 and 'does not wet' in 0, while guessing that metals alone are wetted gets 50. No nitride, silica or passivated face was among these. A search of twice the effort from another seed, on 25 random pairs of this sort, ended over 0.1 eV lower for 8 of 129 structures and as much higher for 1 (by at most 1.2 eV, or 11% of that one's binding against free atoms). It found 6 forms that the first hadn't, and missed 3. With a denser mesh (and a metal one layer thicker) or a wider sheet, the binding per atom of 12 clusters of four against free atoms moved by at most 0.09 eV (2%). Heaped less flat moved by at most 0.11 eV (10% of its mean size), but for one case whose new search missed the lowest heap, by 2.0 eV.", "doubts": ["Some of these results are doubtful; see the notes after them."], "note": "Its flat form's atoms differ in height by 1.1 Å, so that form isn't a level layer.", "energies_eV": {"heaped less flat, for the whole cluster (positive if flat is lower)": {"r²SCAN+rVV10": -0.56, "PBEsol": -1.16, "rev-vdW-DF2": -0.77, "HSE06+D3(BJ)": -0.5}, "binding per atom, against lone adatoms": {"r²SCAN+rVV10": 2.04, "PBEsol": 2.87, "rev-vdW-DF2": 2.61, "HSE06+D3(BJ)": 1.68}, "binding of the last atom, against a lone adatom": {"r²SCAN+rVV10": 3.19, "PBEsol": 4.21, "rev-vdW-DF2": 3.93}, "energy per atom over the bulk metal": {"r²SCAN+rVV10": 2.28, "PBEsol": 2.32, "rev-vdW-DF2": 2.17}, "binding per atom, against free atoms": {"r²SCAN+rVV10": 4.39, "PBEsol": 5.45, "rev-vdW-DF2": 4.99, "HSE06+D3(BJ)": 3.65}, "binding against two clusters, of 4 and 2 atoms": {"r²SCAN+rVV10": 3.61, "PBEsol": 4.9, "rev-vdW-DF2": 4.37, "HSE06+D3(BJ)": 2.72}, "binding against two clusters, of 3 and 3 atoms": {"r²SCAN+rVV10": 3.38, "PBEsol": 5.69, "rev-vdW-DF2": 5.03}}, "agreement_on_the_sign": {"heaped less flat, for the whole cluster (positive if flat is lower)": "all 4 methods agree", "binding per atom, against lone adatoms": "all 3 methods agree"}, "structures_in_r²SCAN+rVV10": {"surface_cell_ang": [[12.9, 0.0], [0.0, 10.39]], "flat": {"shape": "three-dimensional", "raised_atoms": 0, "distances_between_neighbours_ang": [2.25, 2.25, 2.26, 2.26, 2.27, 2.27, 2.27, 3.2, 3.2, 3.2, 3.2], "each_atom's_nearest_in_the_slab_ang": ["O 1.89", "O 1.89", "Zn 2.58", "Zn 2.58", "Zn 2.59", "Zn 2.59"], "heights_over_the_clean_slab's_highest_atom_but_H_ang": [1.5, 1.5, 2.62, 2.62, 2.5, 2.5], "largest_move_of_a_slab_atom_but_H_ang": 0.67, "bader_charge_e": 0.62, "atoms'_Hirshfeld_moments_muB": [0.0, 0.0, 0.7, 0.7, -0.7, -0.7], "moment_of_the_cell_muB": 0.0, "highest_filled_and_lowest_empty_level_on_the_mesh_from_the_vacuum_eV": [-4.39, -3.42], "binding_within_the_cluster_lifted_off_and_frozen_eV": 17.99, "binding_of_that_frozen_cluster_to_the_slab_eV": 7.8, "distance_to_its_periodic_image_ang": 6.4, "atoms_from_its_middle_ang": ["Ru -1.14 -0.02 -0.71", "Ru 1.14 -0.02 -0.71", "Ru 1.14 -1.98 0.42", "Ru -1.14 -1.98 0.42", "Ru 1.14 2.00 0.29", "Ru -1.14 1.99 0.29"], "nearest_slab_atoms_ang": ["O -1.60 -0.28 -2.52", "O 1.60 -0.29 -2.52", "Zn -1.56 -2.50 -2.07", "Zn 1.56 -2.50 -2.07", "Zn 1.55 3.02 -2.05", "Zn -1.55 3.02 -2.05", "Zn 0.00 0.51 -3.41", "Zn 3.34 0.43 -3.15", "Zn -3.34 0.43 -3.15"]}, "heaped": {"shape": "three-dimensional", "raised_atoms": 2, "distances_between_neighbours_ang": [2.22, 2.24, 2.27, 2.32, 2.32, 2.37, 2.37, 2.51, 2.51, 3.23, 3.23, 3.27, 3.27], "each_atom's_nearest_in_the_slab_ang": ["O 2.14", "Zn 4.16", "Zn 4.16", "O 2.17, Zn 2.48", "O 2.14", "O 2.17, Zn 2.48"], "heights_over_the_clean_slab's_highest_atom_but_H_ang": [1.69, 3.8, 3.81, 1.97, 1.69, 1.97], "largest_move_of_a_slab_atom_but_H_ang": 0.33, "bader_charge_e": 0.92, "atoms'_Hirshfeld_moments_muB": [-0.5, 0.6, 0.6, 0.5, -0.5, 0.5], "moment_of_the_cell_muB": 1.8, "highest_filled_and_lowest_empty_level_on_the_mesh_from_the_vacuum_eV": [-3.56, -3.5], "binding_within_the_cluster_lifted_off_and_frozen_eV": 19.13, "binding_of_that_frozen_cluster_to_the_slab_eV": 7.21, "distance_to_its_periodic_image_ang": 7.9, "atoms_from_its_middle_ang": ["Ru 1.11 -1.19 -0.80", "Ru -1.14 -0.11 1.32", "Ru 1.13 -0.11 1.32", "Ru -1.12 1.30 -0.52", "Ru -1.11 -1.19 -0.80", "Ru 1.12 1.30 -0.52"], "nearest_slab_atoms_ang": ["O -1.62 -2.61 -2.32", "O 1.62 -2.61 -2.32", "O -1.60 2.42 -2.32", "O 1.60 2.42 -2.32", "Zn -1.58 0.42 -2.79", "Zn 1.59 0.42 -2.79", "Zn 0.00 -2.02 -3.41", "O 0.00 -0.11 -3.77"]}}, "states_in_HSE06+D3(BJ)": {"flat": {"moment_of_the_cell_muB": 0.0, "highest_filled_and_lowest_empty_level_on_the_mesh_from_the_vacuum_eV": [-4.65, -3.08]}, "heaped": {"moment_of_the_cell_muB": 2.0, "highest_filled_and_lowest_empty_level_on_the_mesh_from_the_vacuum_eV": [-3.23, -3.07]}, "clean slab": {"band_edges_from_the_vacuum_on_a_2x2_mesh_through_Gamma_eV": [-6.7, -4.17]}, "D3's_part_of_heaped_less_flat_which_can_jump_with_coordination_eV": 0.12}, "lone_adatom": {"binding_against_the_free_atom_eV": {"r²SCAN+rVV10": 2.35, "PBEsol": 2.58, "rev-vdW-DF2": 2.37, "HSE06+D3(BJ)": 1.97}, "in_r²SCAN+rVV10": {"each_atom's_nearest_in_the_slab_ang": ["O 2.29, O 2.29, Zn 2.62"], "heights_over_the_clean_slab's_highest_atom_but_H_ang": [1.26], "largest_move_of_a_slab_atom_but_H_ang": 0.44, "bader_charge_e": 0.42, "atoms'_Hirshfeld_moments_muB": [3.3], "moment_of_the_cell_muB": 4.0, "highest_filled_and_lowest_empty_level_on_the_mesh_from_the_vacuum_eV": [-4.92, -4.07]}}, "free_atom's_unpaired_electrons": {"r²SCAN+rVV10": 4.0, "PBEsol": 4.0, "rev-vdW-DF2": 4.0, "HSE06+D3(BJ)": 4.0}, "bulk_metal_cohesive_energy_eV": {"r²SCAN+rVV10": 6.67, "PBEsol": 7.77, "rev-vdW-DF2": 7.16}, "clean_slab_in_r²SCAN+rVV10": {"band_edges_from_the_vacuum_on_a_2x2_mesh_through_Gamma_eV": [-5.91, -4.65]}, "other_runs": "Those of the lone adatom, the clean slab and the other references are in this pair's record of two atoms, and each smaller cluster's in its own.", "notes_on_the_results": {"doubts": ["With 1 and 2 Ru a reacted structure lies lower in r²SCAN+rVV10, so the intact ones that the energies use are only metastable.", "The program questioned the state or energy of the heaped cluster in HSE06+D3(BJ) (dispersion_reference_change, gap_may_close, unconfirmed_state)."]}, "run_times": ["relaxations with a learned potential, and not DFT, 5 runs (134 atoms): 1 to 29 s each on one shared H100.", "search for a cluster's structures on the learned potential PET-MAD-S v1.6.0 (134 atoms): 992 s on 8 vCPUs (AMD EPYC).", "search for a cluster's structures on the learned potential PET-OMat-S v1.0.0 (134 atoms): 878 s on 8 vCPUs (AMD EPYC).", "r²SCAN+rVV10 points of a first look at a cluster, in the DFT code, 7 runs (134 atoms): 368 to 1,521 s each on 8 vCPUs (AMD EPYC, Intel Xeon).", "r²SCAN+rVV10 points of a first look at a cluster (first steps chosen on PET-MAD-S v1.6.0, corrected to them), in the DFT code, 8 runs (134 atoms): 441 to 948 s each on 8 vCPUs (AMD EPYC, Intel Xeon).", "r²SCAN+rVV10 points of a first look at a cluster (first steps chosen on PET-OMat-S v1.0.0, corrected to them), in the DFT code, 9 runs (134 atoms): 439 to 1,330 s each on 8 vCPUs (AMD EPYC, Intel Xeon).", "r²SCAN+rVV10 points that relax a cluster (first steps chosen on PET-MAD-S v1.6.0, corrected to them), in the DFT code (134 atoms): 93 s on 8 vCPUs (AMD EPYC).", "r²SCAN+rVV10 points that relax a cluster (first steps chosen on PET-OMat-S v1.0.0, corrected to them), in the DFT code, 3 runs (134 atoms): 122 to 916 s each on 8 vCPUs (AMD EPYC, Intel Xeon).", "r²SCAN+rVV10 points that relax a cluster, with the search for lower states (first steps chosen on PET-MAD-S v1.6.0, corrected to them), in the DFT code (134 atoms): 2,582 s on 16 vCPUs (Intel Xeon).", "r²SCAN+rVV10 points that relax a cluster, with the search for lower states (first steps chosen on PET-OMat-S v1.0.0, corrected to them), in the DFT code, 2 runs (134 atoms): 1,476 to 1,884 s each on 16 vCPUs (AMD EPYC).", "PBEsol points that relax a cluster, with the search for lower states (first steps chosen on PET-MAD-S v1.6.0, corrected to them), in the DFT code (134 atoms): 1,212 s on 16 vCPUs (Intel Xeon).", "rev-vdW-DF2 points that relax a cluster, with the search for lower states (first steps chosen on PET-MAD-S v1.6.0, corrected to them), in the DFT code (134 atoms): 400 s on 16 vCPUs (AMD EPYC).", "HSE06+D3(BJ) single point of a cluster on its slab, with the search for lower states, in the DFT code, 2 runs (134 atoms): 289 to 483 s each on one H200.", "r²SCAN+rVV10 single points of a cluster lifted off its slab, with the search for lower states, in the DFT code, 2 runs (6 atoms): 464 to 513 s each on 8 vCPUs (AMD EPYC).", "PBEsol points that relax a cluster, with the search for lower states (first steps chosen on PET-OMat-S v1.0.0, corrected to them), in the DFT code (134 atoms): 498 s on 16 vCPUs (AMD EPYC).", "rev-vdW-DF2 points that relax a cluster, with the search for lower states (first steps chosen on PET-OMat-S v1.0.0, corrected to them), in the DFT code (134 atoms): 416 s on 16 vCPUs (AMD EPYC)."]}